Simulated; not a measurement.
{"series": "In in place of Nb at the dislocations of Nb", "what_changes": "the dislocation", "about": "These values are gathered from the members' own records, and the series may have further members that aren't given here. A pair of members is compared in the methods that have both. The methods disagree on it if two put it in opposite orders, each by more than any stated margin, and it's otherwise too close to tell if one is within that margin. Signs are counted likewise. A percentage is null where the mean size is within the margin. Agreement between methods doesn't show that they're right.", "quantities": [{"quantity": "the binding energy at the best place found, in eV (positive for attraction)", "methods_and_checks": ["Plane-wave PAW DFT, on periodic arrays of dislocations 1 to 4 nm apart. PBEsol relaxed the structures, or RPBE those of Fe, Co and Ni, and the other methods are single points. This kind of calculation narrowly missed its check against measurements. r²SCAN gave 9 of 13 bindings within a factor of 1.5 (median error 18%), while H in Al, N in Fe, O in Ta and Ag in Al were 36 to 70% too weak. Differences between like cases had 13 of 16 signs right, but a median error of 53%, where 50% was allowed. That covers only the hosts Al, Fe, Ni, Cu, Ag, Ta and W."], "members": [{"member": "1/2⟨111⟩ edge dislocation", "PBEsol": 0.13, "r²SCAN": 0.06, "RPBE": 0.15}, {"member": "1/2⟨111⟩ screw dislocation", "note": "Its record lists doubts.", "PBEsol": -0.1, "r²SCAN": -0.09, "RPBE": -0.07}, {"member": "1/2⟨111⟩ 71° mixed dislocation", "note": "Its record lists doubts.", "PBEsol": 0.02, "r²SCAN": -0.03, "RPBE": 0.07}], "agreement": {"margin": 0.03, "all methods": {"on_each_member's_sign": {"agree": 2, "disagree": 0, "too_close_to_tell": 1}, "on_each_pair's_order": {"agree": 3, "disagree": 0}}, "r²SCAN against PBEsol": {"on_each_member's_sign": {"agree": 2, "disagree": 0, "too_close_to_tell": 1}, "on_each_pair's_order": {"agree": 3, "disagree": 0}, "mean_difference": -0.0367, "mean_absolute_difference_as_percent_of_the_mean_size": 52.0, "mean_absolute_difference_in_changes_between_members_as_percent_of_their_mean_size": 34.8}, "RPBE against PBEsol": {"on_each_member's_sign": {"agree": 2, "disagree": 0, "too_close_to_tell": 1}, "on_each_pair's_order": {"agree": 3, "disagree": 0}, "mean_difference": 0.0333, "mean_absolute_difference_as_percent_of_the_mean_size": 40.0, "mean_absolute_difference_in_changes_between_members_as_percent_of_their_mean_size": 13.0}}}]}